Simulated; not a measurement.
{"formula": "LaAgGa2Al4", "space_group": "P4/mmm", "property": "orbital make-up of the electronic states", "method": {"name": "r²SCAN, with Löwdin's projections of the states", "program": "our DFT code", "known_error": "In our tests on 61 crystals, our DFT code and VASP agreed within 0.05 eV on a centre and 1 point on a share nine times in ten, but another choice of orbitals often changes a share by 10 to 60% of itself, and typically moves a centre by 0.1 eV, or by 0.3 for an early metal's d and 0.7 for a metal's p."}, "notes": ["Our DFT code projects the states on free atoms' orbitals, made orthogonal by Löwdin's method, and our own script averages over energy, so counts and shares are approximate.", "A shell's centre is the mean energy of the middle 80% of its filled states, over all its element's atoms, and its marks are the means around their 10% and 90% points. Its count includes its share of the bonds, so a formally empty shell has one too.", "Energies are from the Fermi level, and states are counted down to −12 eV, or −17 for La 5d, Ga 4s, Ga 4p and Al 3p. A shell may have gaps between its marks, so its centre is a mean and needn't be a level. Weight in a distant band can pull a mark far out, and the centre too.", "Densities of states are of both spins, and are converged to about 5%, except beside narrow peaks and in dips. Those at the Fermi level are averaged over about 0.1 eV, so beside a steep edge they take in its tail.", "The rest of the states lies in shells that aren't named, such as most elements' outer s, or in no orbital, as between the atoms. Most metals' empty p shells aren't projected on, so their neighbours' counts and shares take in part of that weight.", "The d shell of La is wide enough to take in part of the neighbours' states, so its weight in the filled states and at the Fermi level can be too high.", "The f shell of La is empty in the free atom, so its count is mixed in from other states, and its weight in the filled states and at the Fermi level depends much on the projection."], "structure": {"cell": {"a": 4.412, "c": 8.058}, "sites": [["La", "1a", 0, 0, 0], ["Ag", "1b", 0, 0, 0.5], ["Ga", "2h", 0.5, 0.5, 0.1513], ["Al", "4i", 0, 0.5, 0.3248]], "relaxed_in": "r²SCAN", "starting_structure": "a guess, made by putting other elements into another crystal's structure, and relaxing or resizing it with learned potentials"}, "values": {"filled_shells": {"La 5d": {"electrons_per_atom": 2.1, "centre_eV": -2.88, "lower_mark_eV": -7.4, "upper_mark_eV": -0.7}, "La 4f": {"electrons_per_atom": 0.2, "centre_eV": -1.43, "lower_mark_eV": -4.4, "upper_mark_eV": -0.2}, "Ag 4d": {"electrons_per_atom": 9.6, "centre_eV": -6.81, "lower_mark_eV": -7.5, "upper_mark_eV": -5.7}, "Ga 4s": {"electrons_per_atom": 1.0, "centre_eV": -7.56, "lower_mark_eV": -9.7, "upper_mark_eV": -3.7}, "Ga 4p": {"electrons_per_atom": 2.4, "centre_eV": -3.47, "lower_mark_eV": -7.4, "upper_mark_eV": -1.2}, "Al 3p": {"electrons_per_atom": 2.1, "centre_eV": -3.91, "lower_mark_eV": -8.3, "upper_mark_eV": -1.1}}, "states_at_the_fermi_level_per_eV_per_atom": 0.25, "mean_states_per_eV_per_atom_in_ranges_from_the_fermi_level": {"−1.5 to 0 eV": 0.25, "−0.3 to 0 eV": 0.23, "0 to 0.3 eV": 0.21, "0 to 1.5 eV": 0.51}, "shares_at_the_fermi_level_percent": {"Al 3p": 29, "Ga 4p": 18, "La 5d": 15, "La 4f": 8, "Ga 4s": 3, "Ag 4d": 2, "the rest": 25}, "states_at_the_fermi_level_per_eV_per_atom_of_its_element": {"La 5d": 0.31, "La 4f": 0.15, "Ag 4d": 0.04, "Ga 4s": 0.03, "Ga 4p": 0.18, "Al 3p": 0.15}}, "ground_state": {"method": "r²SCAN", "program": "our DFT code", "energy_above_hull_meV_per_atom": 0, "magnetic_order": "none"}, "notes_on_the_results": {"notes": ["Within 1.5 eV of the Fermi level the density of states, per eV and atom and averaged over about 0.1 eV, is highest (0.93) at the upper end of that range. Within 1.5 eV of the Fermi level it is lowest (0.19) at +0.15 eV."]}, "run_times": {"this_property": ["Our DFT code, r²SCAN single point with density of states (8 atoms, 320 k-points, 1,800-point k-mesh for the density of states): 12 s on 16 vCPUs (AMD EPYC)."]}}